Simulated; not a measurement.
{"formula": "SrAuGa3", "space_group": "Cmcm", "property": "plasma frequency and Fermi velocity", "method": {"name": "r²SCAN", "program": "The DFT code and BoltzTraP2 26.3.1", "known_error": "In our tests on 28 metals, its plasma frequencies missed the measured ones by 13% in the median and were mostly too high, most of all in the magnets Fe and FeSn, at 1.7 and 2.6 times the measured."}, "notes": ["BoltzTraP2 interpolated the bands from 1134 irreducible k-points. The sums over the Fermi surface are at 300 K, without spin–orbit coupling. The plasma frequency is Drude's, unscreened. All electrons are taken to have one mean free path λ, which isn't calculated. Correlations that make electrons heavier are left out."], "values": {"plasma_frequency_eV": 5.46, "rms_fermi_velocity_1e5_m_per_s": 8.87, "resistivity_times_mean_free_path_1e-16_ohm_m2": 15.5, "lowest_plasma_frequency_eV": 5.0, "highest_plasma_frequency_eV": 6.14, "resistivity_times_mean_free_path_along_best_axis_1e-16_ohm_m2": 12.9, "resistivity_times_mean_free_path_along_worst_axis_1e-16_ohm_m2": 18.2}, "structure": {"cell": {"a": 6.303, "b": 10.867, "c": 6.143}, "sites": [["Sr", "4c", 0, 0.242, 0.25], ["Au", "4c", 0, 0.8782, 0.25], ["Ga", "4c", 0, 0.6421, 0.25], ["Ga", "8e", 0.2673, 0, 0]], "relaxed_in": "r²SCAN", "starting_structure": "a guess, made by putting other elements into another crystal's structure, and relaxing or resizing it with learned potentials"}, "ground_state": {"method": "r²SCAN", "program": "dft", "energy_above_hull_meV_per_atom": 0, "magnetic_order": "none"}, "notes_on_the_results": {"notes": ["The plasma frequency is 6.14 eV along c, 5.16 along a and 5.00 along b, with a root mean square of 5.46. On their own k-mesh, these sums have 0.30 states per eV and atom at the Fermi level.", "The resistivity times λ is 12.9 × 10⁻¹⁶ Ω m² along c, 16.5 along a and 18.2 along b, with a harmonic mean of 15.5."]}, "run_times": {"this_property": ["r²SCAN single point with band energies, 7 runs (10 atoms, 240 k-points): from 9 s (bands at 72 k-points) to 38 s (bands at 1,134 k-points) on 16 vCPUs (AMD EPYC), summing to 2.6 min.", "BoltzTraP2, band interpolation and Boltzmann transport, 4 runs (10 atoms): from 14 s (6 bands, 72 irreducible k-points) to 19 s (6 bands, 1,134 irreducible k-points) on 4 vCPUs (AMD EPYC), summing to 63 s.", "Together these used 45 vCPU-minutes."]}}